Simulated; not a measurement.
{"property": "segregation of a dopant, solute or vacancy to a planar fault", "host": "AlSb", "host_structure": "zinc-blende", "fault": "intrinsic stacking fault on (1 1 1)", "guest": "Be on a site of Al, at a charge of −1", "series": ["Guests on sites of Al at the intrinsic stacking fault on (1 1 1) in zinc-blende AlSb"], "definition": "A segregation energy is that of the cell with the guest at a site, less that with it at the reference, 13.8 Å from the fault's middle. A negative one means that the fault binds the guest. The cell has a uniform background of opposite charge, and no free carriers. The record is for this charge alone, which needn't be the stable one. The fault is polar: in r²SCAN an electron's potential energy steps by +0.005 eV across it, as the height rises towards the cation face. So a negative guest lies 0.005 eV higher anywhere above the fault, until free carriers screen the step. Its energies are shifted to count from the crystal on the other side, with the repeated cell's own field taken out. Every method takes r²SCAN's step, so they agree more than they otherwise would. ", "method": "r²SCAN in VASP 6.6.1, with plane waves and PAW, in a fixed periodic cell of 192 sites, in which the faults lie 29 Å apart and the guest 15.1 Å from its images. The learned potential PET-MAD, which knows no charge, relaxed 20 starts, with the guest or its neighbours pushed off each site. r²SCAN relaxed every atom, from each ideal site, shaken and without symmetry. It took the PAW files Sb_GW, Al and Be, and our own optimiser moved the atoms. Any Bader charges are critic2's, on VASP's grid, and any moments are within the PAW spheres. The plane waves had a cutoff of 350 eV, with Gaussian smearing of 0.01 eV, and energies are taken to zero width. The k-mesh was 2×2×1, shifted off Γ. Each final structure was run with and without spin, unless it had closed shells and a gap of over 0.4 eV, and the lower state kept. HSE06 and PBEsol repeated the main sites as single points on r²SCAN's structures, at 350 and 350 eV. The structures were scaled by 0.998 for PBEsol, which brings the pure host to that functional's own volume. HSE06 began from r²SCAN's spin, at the one k-point (¼, ¼, ¼) and with a coarser grid for the orbitals, and its energies add r²SCAN's change from those to its own mesh and grid. There is no spin–orbit coupling, and no vibration or temperature. Neighbours are listed out to 3.26 Å, or to 1.22 times the nearest one's distance if that is more. The clean fault's and the perfect crystal's values are from smaller cells, with their own meshes and cutoffs. VASP's warning BRMIX is harmless where it comes from starting a charged cell with neutral atoms' densities.", "known_errors": "No segregation energy has been checked against a measurement. Wider or longer cells moved ten guests' energies by 0.003 eV (3%) on average, and at most by 0.019. A search with about three times the starts, and harder shakes, changed one of 32 cases drawn at random by over 0.01 eV: an interstitial H, by 0.08. None of those guests had a lone pair. Any checks and tests that are quoted were made in another program, our DFT code, on like cells. On 33 cases in semiconductors, the two programs' segregation energies differed on average by 0.005 eV (2%) in r²SCAN and 0.004 (2%) in HSE06, and at most by 0.04 of 1.5 eV.", "segregation_energy_on_the_site_nearest_the_fault's_middle_eV": {"r2SCAN": 0.04, "HSE06": 0.032, "PBEsol": 0.035}, "agreement": "The methods agree on the sign. They span 0.008, or 22% of their mean size.", "lowest_site_near_the_fault": {"height_ang": 4.03, "segregation_energy_eV": {"r2SCAN": 0.018, "HSE06": 0.014, "PBEsol": 0.015}}, "sites": [{"height_ang": 0.45, "segregation_energy_eV": {"r2SCAN": 0.04, "HSE06": 0.032, "PBEsol": 0.035}, "r2SCAN": {"without_the_guest": {"stacking": "hexagonal", "neighbours_ang": "3 Sb at 2.679, 1 Sb at 2.688"}, "neighbours_ang": "3 Sb at 2.502, 1 Sb at 2.514", "move_off_the_site_ang": 0.0, "bader_charge_e": 1.4, "gap_on_a_mesh_that_misses_the_band_edges_eV": 1.54}}, {"height_ang": -3.14, "segregation_energy_eV": {"r2SCAN": 0.027, "HSE06": 0.021, "PBEsol": 0.026}, "r2SCAN": {"without_the_guest": {"stacking": "hexagonal", "neighbours_ang": "3 Sb at 2.678, 1 Sb at 2.688"}, "neighbours_ang": "3 Sb at 2.501, 1 Sb at 2.522", "move_off_the_site_ang": 0.01, "bader_charge_e": 1.4, "gap_on_a_mesh_that_misses_the_band_edges_eV": 1.54}}, {"height_ang": 4.03, "segregation_energy_eV": {"r2SCAN": 0.018, "HSE06": 0.014, "PBEsol": 0.015}, "r2SCAN": {"without_the_guest": {"stacking": "cubic", "neighbours_ang": "4 Sb at 2.676"}, "neighbours_ang": "3 Sb at 2.500, 1 Sb at 2.503", "move_off_the_site_ang": 0.0, "bader_charge_e": 1.4, "gap_on_a_mesh_that_misses_the_band_edges_eV": 1.55}}, {"height_ang": 11.17, "segregation_energy_eV": {"r2SCAN": 0.006}, "r2SCAN": {"without_the_guest": {"stacking": "cubic", "neighbours_ang": "4 Sb at 2.676"}, "neighbours_ang": "4 Sb at 2.499", "move_off_the_site_ang": 0.0, "bader_charge_e": 1.4, "gap_on_a_mesh_that_misses_the_band_edges_eV": 1.56}}, {"height_ang": -13.85, "role": "the reference", "stands_at_eV": 0.0, "r2SCAN": {"without_the_guest": {"stacking": "cubic", "neighbours_ang": "4 Sb at 2.676"}, "neighbours_ang": "4 Sb at 2.499", "move_off_the_site_ang": 0.0, "bader_charge_e": 1.4, "gap_on_a_mesh_that_misses_the_band_edges_eV": 1.56}}], "clean_fault_r2SCAN": {"energy_mJ_per_m2": 29.4, "expansion_along_the_normal_ang": 0.032, "volume_for_each_site_ang3": 29.55}, "perfect_crystal_r2SCAN": {"space_group": "F-43m (216)", "unstrained_cell_to_which_the_indices_refer": {"a_ang": 6.181, "b_ang": 6.181, "c_ang": 6.181, "alpha": 90.0, "beta": 90.0, "gamma": 90.0}, "bulk_modulus_at_fixed_shape_and_sites_GPa": 56, "unstrained_gap_on_its_own_denser_mesh_eV": 1.49}, "structures_r2SCAN": {"about": "The atoms are those nearest the guest, in Å from it, with z along the fault's normal.", "cell_ang": [[13.112, -7.57, 0.0], [0.0, 15.14, 0.0], [0.0, 0.0, 28.58]], "at_a_height_of_0.45_ang": ["Be 0.000 0.000 0.000", "Sb -2.041 -1.178 -0.841", "Sb 0.000 2.356 -0.842", "Sb 2.040 -1.178 -0.842", "Sb 0.000 0.000 2.514", "Al 2.134 3.743 -0.021", "Al 4.308 -0.023 -0.020", "Al 2.174 -3.720 -0.021", "Al -2.174 -3.720 -0.021", "Al -4.309 -0.022 -0.020", "Al -2.135 3.743 -0.021", "Al -2.133 -1.232 3.543", "Al 0.001 2.464 3.542", "Al 2.135 -1.231 3.543", "Al -2.169 -1.252 -3.516", "Al -0.001 2.504 -3.517", "Al 2.168 -1.252 -3.517", "Sb -0.001 0.000 -4.480"], "at_the_reference": ["Be 0.000 0.000 0.000", "Sb 0.000 0.000 2.498", "Sb 2.041 1.178 -0.828", "Sb -0.001 -2.357 -0.829", "Sb -2.042 1.178 -0.828", "Al 2.173 1.255 -3.492", "Al -0.001 -2.510 -3.492", "Al -2.134 -1.232 3.525", "Al 2.133 -1.232 3.526", "Al 0.000 2.463 3.526", "Al -2.175 1.255 -3.492", "Al 2.175 3.720 -0.019", "Al 4.309 0.023 -0.019", "Al -2.135 -3.744 -0.019", "Al 2.134 -3.744 -0.019", "Al -4.310 0.023 -0.020", "Al -2.176 3.720 -0.020"]}, "run_times": ["r²SCAN relaxation of the perfect crystal, in VASP (2 atoms): 139 s on 16 vCPUs (AMD EPYC).", "r²SCAN relaxation of a fault, with single points of it and of the perfect crystal, in VASP, 2 runs (16 to 28 atoms): 606 to 911 s each on 32 vCPUs (AMD EPYC, Intel Xeon).", "a search of a guest's sites and forms on the learned potential PET-MAD (192 atoms): 94 s on 16 vCPUs (AMD EPYC).", "r²SCAN runs of the wide cell without a guest, in VASP, 2 runs (192 atoms): 882 to 4,555 s each on 32 vCPUs (AMD EPYC, Intel Xeon).", "r²SCAN relaxation and single point of a guest at one site, in VASP, 5 runs (192 atoms): 1,818 to 3,051 s each on 32 vCPUs (AMD EPYC).", "HSE06 single points on r²SCAN's structures, in VASP, 4 runs (192 atoms): 1,811 to 2,244 s each on 32 vCPUs (AMD EPYC, Intel Xeon).", "PBEsol search for the perfect crystal's volume, in VASP (2 atoms): 26 s on 16 vCPUs (AMD EPYC).", "PBEsol single points on r²SCAN's structures, in VASP, 4 runs (192 atoms): 317 to 545 s each on 32 vCPUs (AMD EPYC, Intel Xeon)."]}